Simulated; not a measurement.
{"series": "Ordered monolayers: R–SO₃H → RSO₃* + H*; bare AlN(10-10); 3.24 molecules per nm²", "what_changes": "the tail", "about": "These values are gathered from the members' own records, and the series may have further members that aren't given here. A pair of members is compared in the methods that have both. The methods disagree on it if two put it in opposite orders, each by more than any stated margin, and it's otherwise too close to tell if one is within that margin. Signs are counted likewise. A percentage is null where the mean size is within the margin. Agreement between methods doesn't show that they're right.", "quantities": [{"quantity": "the energy of the equation, per molecule, in eV", "methods_and_checks": ["Plane-wave PAW DFT in VASP 6.6.1, at 0 K with no vibrations. rev-vdW-DF2 relaxed the structures, and r²SCAN+rVV10, optB88-vdW and BEEF-vdW are single points on those. These calculations missed our marks against measured monolayers, as their changes of work function are off by 69 to 87%, mostly too negative, and their energies are unchecked. A second, harder search of 55 random layers found a packing over 0.1 eV lower for 3 of them, by up to 0.3 eV (16%). It moved their changes of work function, which depend strongly on the packing, by about 0.14 eV (12%) on average, and by up to 1.6 eV."], "members": [{"member": "R = butyl", "rev-vdW-DF2": -5.24, "r²SCAN+rVV10": -5.6, "optB88-vdW": -5.53, "BEEF-vdW": -4.93}, {"member": "R = phenyl", "rev-vdW-DF2": -5.13, "r²SCAN+rVV10": -5.5, "optB88-vdW": -5.42, "BEEF-vdW": -4.81}, {"member": "R = octyl", "rev-vdW-DF2": -5.54, "r²SCAN+rVV10": -5.87, "optB88-vdW": -5.96, "BEEF-vdW": -5.26}, {"member": "R = 1H,1H,2H,2H-perfluorodecyl", "rev-vdW-DF2": -5.6, "r²SCAN+rVV10": -6.08, "optB88-vdW": -6.26, "BEEF-vdW": -5.65}, {"member": "R = dodecyl", "rev-vdW-DF2": -5.84, "r²SCAN+rVV10": -6.16, "optB88-vdW": -6.39, "BEEF-vdW": -5.51}, {"member": "R = octadecyl", "rev-vdW-DF2": -6.33, "r²SCAN+rVV10": -6.62, "optB88-vdW": -7.07, "BEEF-vdW": -6.02}], "agreement": {"margin": 0.1, "all methods": {"on_each_member's_sign": {"agree": 6, "disagree": 0}, "on_each_pair's_order": {"agree": 12, "disagree": 1, "too_close_to_tell": 2}}, "r²SCAN+rVV10 against rev-vdW-DF2": {"on_each_member's_sign": {"agree": 6, "disagree": 0}, "on_each_pair's_order": {"agree": 12, "disagree": 0, "too_close_to_tell": 3}, "mean_difference": -0.358, "mean_absolute_difference_as_percent_of_the_mean_size": 6.4, "mean_absolute_difference_in_changes_between_members_as_percent_of_their_mean_size": 14.4}, "optB88-vdW against rev-vdW-DF2": {"on_each_member's_sign": {"agree": 6, "disagree": 0}, "on_each_pair's_order": {"agree": 14, "disagree": 0, "too_close_to_tell": 1}, "mean_difference": -0.492, "mean_absolute_difference_as_percent_of_the_mean_size": 8.8, "mean_absolute_difference_in_changes_between_members_as_percent_of_their_mean_size": 44.4}, "BEEF-vdW against rev-vdW-DF2": {"on_each_member's_sign": {"agree": 6, "disagree": 0}, "on_each_pair's_order": {"agree": 13, "disagree": 1, "too_close_to_tell": 1}, "mean_difference": 0.25, "mean_absolute_difference_as_percent_of_the_mean_size": 4.8, "mean_absolute_difference_in_changes_between_members_as_percent_of_their_mean_size": 25.7}}}, {"quantity": "the change of work function, in eV", "methods_and_checks": ["Plane-wave PAW DFT in VASP 6.6.1, at 0 K with no vibrations. rev-vdW-DF2 relaxed the structures, and r²SCAN+rVV10, optB88-vdW and BEEF-vdW are single points on those. These calculations missed our marks against measured monolayers, as their changes of work function are off by 69 to 87%, mostly too negative, and their energies are unchecked. A second, harder search of 55 random layers found a packing over 0.1 eV lower for 3 of them, by up to 0.3 eV (16%). It moved their changes of work function, which depend strongly on the packing, by about 0.14 eV (12%) on average, and by up to 1.6 eV."], "members": [{"member": "R = butyl", "rev-vdW-DF2": -0.71, "r²SCAN+rVV10": -0.68, "optB88-vdW": -0.71, "BEEF-vdW": -0.62}, {"member": "R = phenyl", "rev-vdW-DF2": -1.56, "r²SCAN+rVV10": -1.54, "optB88-vdW": -1.57, "BEEF-vdW": -1.46}, {"member": "R = octyl", "rev-vdW-DF2": -0.75, "r²SCAN+rVV10": -0.71, "optB88-vdW": -0.75, "BEEF-vdW": -0.65}, {"member": "R = 1H,1H,2H,2H-perfluorodecyl", "rev-vdW-DF2": 0.05, "r²SCAN+rVV10": 0.09, "optB88-vdW": 0.05, "BEEF-vdW": 0.16}, {"member": "R = dodecyl", "rev-vdW-DF2": -0.69, "r²SCAN+rVV10": -0.65, "optB88-vdW": -0.69, "BEEF-vdW": -0.6}, {"member": "R = octadecyl", "rev-vdW-DF2": -0.74, "r²SCAN+rVV10": -0.7, "optB88-vdW": -0.74, "BEEF-vdW": -0.65}], "agreement": {"margin": 0.3, "all methods": {"on_each_member's_sign": {"agree": 5, "disagree": 0, "too_close_to_tell": 1}, "on_each_pair's_order": {"agree": 9, "disagree": 0, "too_close_to_tell": 6}}, "r²SCAN+rVV10 against rev-vdW-DF2": {"on_each_member's_sign": {"agree": 5, "disagree": 0, "too_close_to_tell": 1}, "on_each_pair's_order": {"agree": 9, "disagree": 0, "too_close_to_tell": 6}, "mean_difference": 0.035, "mean_absolute_difference_as_percent_of_the_mean_size": 4.7, "mean_absolute_difference_in_changes_between_members_as_percent_of_their_mean_size": 1.6}, "optB88-vdW against rev-vdW-DF2": {"on_each_member's_sign": {"agree": 5, "disagree": 0, "too_close_to_tell": 1}, "on_each_pair's_order": {"agree": 9, "disagree": 0, "too_close_to_tell": 6}, "mean_difference": -0.00167, "mean_absolute_difference_as_percent_of_the_mean_size": 0.2, "mean_absolute_difference_in_changes_between_members_as_percent_of_their_mean_size": 0.6}, "BEEF-vdW against rev-vdW-DF2": {"on_each_member's_sign": {"agree": 5, "disagree": 0, "too_close_to_tell": 1}, "on_each_pair's_order": {"agree": 9, "disagree": 0, "too_close_to_tell": 6}, "mean_difference": 0.0967, "mean_absolute_difference_as_percent_of_the_mean_size": 12.9, "mean_absolute_difference_in_changes_between_members_as_percent_of_their_mean_size": 1.7}}}]}